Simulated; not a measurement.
{"material": "P-43n Ag₃PO₄(110) on Pnma LaYO₃(100)", "family": "junctions of semiconductors and insulators", "design": {"substrate": "LaYO3", "film": "Ag3PO4", "fit": 1}, "method": "One abrupt interface between two stoichiometric slabs in vacuum, at 0 K, with the film strained to the substrate. Indices are on the axes of each space group's standard setting. Each crystal was relaxed beforehand in r²SCAN+rVV10 in VASP. The learned potential PET-MAD ranked its faces and endings, and with D3 chose the arrangement, and but for magnetic metals and some other magnets set the film's thinning and inner displacements and each slab's far face, which DFT holds as they are. r²SCAN+rVV10 in our DFT code (PAW, 480 eV, dipole correction) relaxed up to 6 Å on each side of the interface, and the same atoms of each slab alone, for up to three pairs of endings. The values are those of the pair with the highest work of separation less the cost of its two cuts, which is the potential's less what the bare slabs gain in DFT. Band edges are those of the unstrained bulk crystals in HSE06, plus any spin–orbit shift from r²SCAN in VASP, lined up by the atoms' potentials in each slab's middle, and followed to the interface along any field there.", "check_against_measurements": {"summary": "The valence offsets were compared with published measurements on 103 pairs, whatever face was measured, and the conduction offsets on 40, many of them derived from measured gaps. They were 0.91 and 0.93 eV off (root mean square). Half of the valence offsets were within 0.38 eV, but 19 missed by over 1 eV, and the worst by 3.9 eV. Sorted afterwards, those with a face that is said to be made neutral by a partly filled plane, or with a warning of a field, did no better than predicting no change, and those with a gap of over 6 eV were about 1.2 eV off. The work and the dipole are unchecked. About a fifth of the library was added after this comparison: most of its magnets, ordered alloys and semimetals, every crystal of over 24 atoms, and those with Pr, Nd or a noble gas.", "properties": {"valence offset": {"bar": "missed, with a mean error in a change of 0.92 eV, against a bar of 0.35 and 1.76 for predicting no change", "least_change_taken_as_resolved": "0.95 eV"}, "conduction offset": {"bar": "missed, with a mean error in a change of 0.70 eV, against a bar of 0.35 and 1.42 for predicting no change", "least_change_taken_as_resolved": "0.95 eV"}}}, "warnings": ["Nothing tests how far the two crystals would react in time, or whether this interface could be grown. Other faces, endings or oxygen contents can give very different values."], "caution": "Some of these results are doubtful; see the notes after them.", "substrate": {"formula": "LaYO3", "space_group": "Pnma", "lattice_lengths_A": [6.075, 8.487, 5.868], "face": "(100)", "cells_in_the_ending": 1, "outer_planes_before_relaxing": "O₂, LaO at 0.8 Å, Y₂ at 1.2 Å, LaO at 1.5 Å", "on_the_relaxed_bare_face": "each element's outermost atom lies at a depth of 0.0 Å for O, 0.6 Å for La and 0.8 Å for Y", "hse06_gap_eV": 6.36, "r2scan_rvv10_gap_without_spin_orbit_coupling_eV": 4.99, "spin_orbit_coupling_included": true, "bare_ionisation_energy_eV": 6.52, "bare_electron_affinity_eV": 0.17}, "film": {"formula": "Ag3PO4", "space_group": "P-43n", "lattice_lengths_A": [5.982, 5.982, 5.982], "face": "(110)", "cells_in_the_ending": 1, "outer_planes_before_relaxing": "Ag, Ag₂O₂ at 1.0 Å, P₂O₄ at 2.1 Å (the cut goes through a plane of Ag₂, and leaves it partly filled, with Ag)", "on_the_relaxed_bare_face": "each element's outermost atom lies at a depth of 0.0 Å for Ag, 0.2 Å for O and 1.3 Å for P", "note": "The lattice lengths are the unstrained crystal's, and the bare levels the strained film's.", "hse06_gap_eV": 1.77, "r2scan_rvv10_gap_without_spin_orbit_coupling_eV": 0.56, "spin_orbit_coupling_included": true, "bare_ionisation_energy_eV": 6.34, "bare_electron_affinity_eV": 4.57}, "fit": "1 cell of Ag₃PO₄(110) on 1 of LaYO₃(100), with [001] along [001], in 49.8 Å² and 156 atoms; the film is strained by +0.3% and −1.9% in the plane and +1.3% along its normal", "values": {"valence_offset_eV": -0.37, "conduction_offset_eV": -4.95, "work_of_separation_J_per_m2": 1.31, "shortest_distance_across_A": 2.04, "interface_dipole_eV": -0.55, "alignment": "staggered (type II), with the lower conduction edge in Ag₃PO₄ and the higher valence edge in LaYO₃"}, "standard_errors": {}, "definitions": {"valence_offset_eV": "The film's valence edge less the substrate's.", "conduction_offset_eV": "The film's conduction edge less the substrate's.", "work_of_separation_J_per_m2": "The energy to part the interface into two relaxed slabs, with the film still strained.", "shortest_distance_across_A": "The shortest distance between an atom of the substrate and one of the film.", "interface_dipole_eV": "How far joining raises the film's levels against the substrate's, from where a common vacuum level puts them."}, "search": ["the learned potential PET-MAD, with D3's dispersion, relaxed 32 placings, and has a work of separation of 1.45 J/m² for this one", "LaYO₃ ends, before relaxing and in one cell of its face, in O₂, LaO at 0.8 Å, Y₂ at 1.2 Å, LaO at 1.5 Å", "Ag₃PO₄ ends, before relaxing and in one cell of its face, in Ag, Ag₂O₂ at 1.0 Å, P₂O₄ at 2.1 Å (the cut goes through a plane of Ag₂, and leaves it partly filled, with Ag)"], "other_endings": [], "bonding": "shortest distance across 2.04 Å (Ag–O, the film's atom first); contacts within 1.17 times their covalent radii and 0.7 Å of both atoms' shortest: Ag–O 4.0 per nm² at 2.04–2.10 Å, O–Y 4.0 per nm² at 2.43–2.46 Å, O–La 4.0 per nm² at 2.64–3.08 Å", "structure": {"cell_A": [[5.868, 0.0, 0.0], [0.0, 8.487, 0.0], [0.0, 0.0, 56.0]], "symbols": "O O O La Y Y La O O O O O O La Y Y La O O O O O O La Y Y La O O O O O O La Y Y La O O O O O O La Y Y La O O O O O O La Y Y La O O O Ag O O Ag Ag P P O O O O Ag Ag O O Ag Ag O O Ag Ag P P O O O O Ag Ag O O Ag Ag O O Ag Ag P P O O O O Ag Ag O O Ag Ag O O Ag Ag P P O O O O Ag Ag O O Ag Ag O O Ag Ag P P O O O O Ag Ag O O Ag Ag O O Ag Ag P P O O O O Ag Ag O O Ag", "substrate_atoms": 60, "positions_from_the_learned_potential_A": [[5.12, 4.11, 6.64], [5.12, 0.13, 6.64], [2.28, 2.12, 7.1], [5.82, 6.36, 7.29], [3.1, 0.1, 7.5], [3.1, 4.14, 7.5], [0.06, 2.12, 7.59], [3.57, 6.36, 7.71], [1.27, 4.88, 8.66], [1.27, 7.86, 8.66], [4.01, 3.69, 9.37], [4.01, 0.55, 9.37], [0.77, 2.12, 10.05], [2.8, 6.37, 10.13], [0.03, 0.01, 10.45], [0.03, 4.23, 10.45], [3.02, 2.12, 10.81], [5.15, 6.37, 10.75], [1.81, 4.83, 11.66], [1.81, 7.9, 11.66], [4.74, 3.66, 12.34], [4.74, 0.59, 12.34], [2.17, 2.12, 13.15], [0.09, 6.37, 13.21], [2.93, 0.0, 13.51], [2.93, 4.24, 13.51], [5.77, 2.12, 13.82], [3.7, 6.37, 13.88], [1.13, 4.83, 14.69], [1.13, 7.9, 14.69], [4.06, 3.66, 15.37], [4.06, 0.59, 15.37], [0.76, 2.12, 16.19], [2.84, 6.37, 16.25], [0.0, 0.0, 16.55], [0.0, 4.24, 16.55], [3.03, 2.12, 16.85], [5.1, 6.37, 16.92], [1.81, 4.83, 17.73], [1.81, 7.9, 17.73], [4.74, 3.66, 18.41], [4.74, 0.59, 18.41], [2.18, 2.11, 19.22], [0.08, 6.36, 19.35], [2.95, 0.02, 19.61], [2.92, 4.22, 19.57], [5.74, 2.13, 19.97], [3.65, 6.36, 19.89], [1.06, 4.73, 20.7], [1.13, 7.91, 20.76], [4.11, 3.65, 21.4], [4.21, 0.66, 21.4], [0.68, 2.12, 22.33], [2.93, 6.32, 22.23], [0.1, 8.42, 22.71], [0.0, 4.29, 22.67], [2.92, 2.18, 22.86], [5.16, 6.37, 22.69], [2.07, 4.49, 23.42], [2.23, 8.25, 23.35], [3.03, 5.05, 49.36], [3.64, 7.34, 49.1], [1.17, 3.57, 49.18], [2.95, 2.4, 48.59], [5.58, 8.33, 48.76], [2.71, 7.66, 47.91], [0.07, 3.46, 48.1], [5.04, 4.71, 48.1], [5.07, 2.19, 48.32], [1.77, 0.37, 48.2], [1.84, 6.42, 47.56], [5.46, 6.42, 46.68], [2.84, 4.71, 46.55], [3.6, 7.99, 46.66], [0.75, 3.33, 46.69], [3.81, 1.49, 45.86], [0.84, 1.26, 45.88], [3.66, 3.46, 44.89], [0.68, 7.71, 44.91], [2.79, 6.84, 44.64], [5.76, 4.4, 44.72], [2.74, 3.47, 43.62], [5.68, 7.71, 43.62], [4.8, 0.5, 43.63], [4.79, 6.45, 43.61], [1.86, 4.74, 43.61], [1.86, 2.2, 43.63], [5.69, 2.4, 42.52], [2.75, 0.29, 42.54], [3.63, 3.47, 42.36], [0.7, 7.71, 42.35], [4.21, 5.58, 41.48], [1.28, 5.59, 41.48], [3.63, 7.7, 40.61], [0.7, 3.48, 40.6], [2.76, 2.4, 40.43], [5.68, 0.29, 40.42], [2.74, 7.71, 39.34], [5.68, 3.47, 39.33], [4.8, 4.74, 39.34], [4.79, 2.2, 39.32], [1.86, 0.5, 39.33], [1.86, 6.44, 39.35], [5.69, 6.64, 38.23], [2.75, 4.53, 38.25], [3.63, 7.72, 38.07], [0.7, 3.47, 38.06], [4.21, 1.34, 37.19], [1.28, 1.35, 37.2], [3.63, 3.46, 36.32], [0.7, 7.72, 36.31], [2.76, 6.64, 36.15], [5.68, 4.53, 36.13], [2.74, 3.47, 35.05], [5.68, 7.71, 35.05], [4.8, 0.5, 35.06], [4.79, 6.45, 35.04], [1.86, 4.74, 35.04], [1.86, 2.2, 35.06], [5.69, 2.4, 33.95], [2.75, 0.29, 33.97], [3.63, 3.47, 33.79], [0.7, 7.71, 33.78], [4.21, 5.58, 32.91], [1.28, 5.59, 32.91], [3.63, 7.7, 32.04], [0.7, 3.48, 32.03], [2.76, 2.4, 31.87], [5.68, 0.29, 31.85], [2.74, 7.71, 30.77], [5.68, 3.47, 30.76], [4.8, 4.74, 30.78], [4.79, 2.2, 30.75], [1.86, 0.5, 30.76], [1.86, 6.44, 30.78], [5.77, 6.93, 29.69], [2.88, 4.36, 29.59], [3.64, 7.7, 29.51], [0.73, 3.49, 29.48], [3.9, 1.49, 28.62], [1.04, 1.43, 28.66], [4.88, 2.82, 26.98], [0.89, 8.15, 27.43], [2.8, 6.45, 27.68], [0.16, 4.87, 27.8], [3.9, 3.37, 25.89], [5.61, 7.86, 26.41], [4.24, 8.27, 27.01], [5.58, 6.32, 26.24], [3.1, 4.48, 26.59], [2.94, 2.23, 25.45], [0.91, 2.45, 26.01], [2.88, 8.11, 25.3], [4.7, 3.73, 24.63], [5.82, 0.1, 25.09], [1.43, 5.52, 25.15]], "relaxed_positions_A": [[5.12, 4.11, 6.64], [5.12, 0.13, 6.64], [2.28, 2.12, 7.1], [5.82, 6.36, 7.29], [3.1, 0.1, 7.5], [3.1, 4.14, 7.5], [0.06, 2.12, 7.59], [3.57, 6.36, 7.71], [1.27, 4.88, 8.66], [1.27, 7.86, 8.66], [4.01, 3.69, 9.37], [4.01, 0.55, 9.37], [0.77, 2.12, 10.05], [2.8, 6.37, 10.13], [0.03, 0.01, 10.45], [0.03, 4.23, 10.45], [3.02, 2.12, 10.81], [5.15, 6.37, 10.75], [1.81, 4.83, 11.66], [1.81, 7.9, 11.66], [4.74, 3.66, 12.34], [4.74, 0.59, 12.34], [2.17, 2.12, 13.15], [0.09, 6.37, 13.21], [2.93, 0.0, 13.51], [2.93, 4.24, 13.51], [5.77, 2.12, 13.82], [3.7, 6.37, 13.88], [1.13, 4.83, 14.69], [1.13, 7.9, 14.69], [4.06, 3.66, 15.37], [4.06, 0.59, 15.37], [0.76, 2.12, 16.19], [2.84, 6.37, 16.25], [0.0, 0.0, 16.55], [0.0, 4.24, 16.55], [3.03, 2.12, 16.85], [5.1, 6.37, 16.92], [1.81, 4.83, 17.73], [1.81, 7.9, 17.73], [4.74, 3.66, 18.41], [4.74, 0.59, 18.41], [2.18, 2.11, 19.3], [0.09, 6.36, 19.31], [2.95, 0.02, 19.59], [2.93, 4.23, 19.56], [5.74, 2.12, 19.96], [3.67, 6.36, 19.89], [1.09, 4.75, 20.74], [1.13, 7.92, 20.78], [4.12, 3.67, 21.42], [4.2, 0.64, 21.41], [0.66, 2.12, 22.4], [2.93, 6.31, 22.21], [0.09, 8.4, 22.69], [0.01, 4.3, 22.66], [2.92, 2.18, 22.82], [5.16, 6.37, 22.77], [2.08, 4.48, 23.46], [2.22, 8.23, 23.37], [3.01, 5.06, 49.32], [3.62, 7.35, 49.06], [1.15, 3.58, 49.14], [2.93, 2.41, 48.55], [5.56, 8.34, 48.72], [2.69, 7.67, 47.87], [0.05, 3.47, 48.06], [5.02, 4.72, 48.07], [5.05, 2.2, 48.28], [1.75, 0.38, 48.16], [1.82, 6.43, 47.52], [5.44, 6.43, 46.64], [2.82, 4.72, 46.51], [3.58, 8.0, 46.62], [0.73, 3.34, 46.65], [3.79, 1.5, 45.82], [0.82, 1.27, 45.84], [3.64, 3.47, 44.85], [0.66, 7.72, 44.87], [2.77, 6.84, 44.6], [5.74, 4.41, 44.68], [2.72, 3.48, 43.58], [5.66, 7.72, 43.58], [4.78, 0.51, 43.59], [4.77, 6.46, 43.57], [1.84, 4.75, 43.57], [1.84, 2.21, 43.59], [5.67, 2.41, 42.48], [2.73, 0.3, 42.5], [3.61, 3.48, 42.32], [0.68, 7.72, 42.31], [4.19, 5.59, 41.44], [1.26, 5.6, 41.44], [3.61, 7.71, 40.57], [0.68, 3.49, 40.56], [2.74, 2.41, 40.39], [5.66, 0.3, 40.38], [2.72, 7.72, 39.3], [5.66, 3.48, 39.29], [4.78, 4.75, 39.3], [4.77, 2.21, 39.28], [1.84, 0.51, 39.29], [1.84, 6.45, 39.31], [5.67, 6.65, 38.19], [2.73, 4.54, 38.21], [3.61, 7.73, 38.03], [0.68, 3.47, 38.02], [4.19, 1.35, 37.15], [1.26, 1.36, 37.16], [3.61, 3.47, 36.28], [0.68, 7.73, 36.27], [2.74, 6.65, 36.11], [5.66, 4.54, 36.09], [2.72, 3.48, 35.01], [5.66, 7.72, 35.01], [4.78, 0.51, 35.02], [4.77, 6.46, 35.0], [1.84, 4.75, 35.0], [1.84, 2.21, 35.02], [5.67, 2.41, 33.91], [2.73, 0.3, 33.93], [3.61, 3.48, 33.75], [0.68, 7.72, 33.74], [4.19, 5.59, 32.87], [1.26, 5.6, 32.87], [3.61, 7.71, 32.0], [0.68, 3.49, 31.99], [2.74, 2.41, 31.83], [5.66, 0.3, 31.81], [2.72, 7.72, 30.73], [5.66, 3.48, 30.72], [4.78, 4.75, 30.74], [4.77, 2.21, 30.71], [1.84, 0.51, 30.72], [1.84, 6.45, 30.74], [5.75, 6.93, 29.6], [2.87, 4.36, 29.53], [3.62, 7.7, 29.48], [0.72, 3.5, 29.46], [3.87, 1.48, 28.59], [1.02, 1.53, 28.51], [4.85, 2.83, 27.06], [0.86, 8.13, 27.52], [2.84, 6.44, 27.61], [0.2, 4.83, 27.72], [3.87, 3.36, 25.94], [5.63, 7.88, 26.44], [4.24, 8.27, 27.0], [5.6, 6.34, 26.23], [3.02, 4.44, 26.64], [2.95, 2.21, 25.46], [0.82, 2.44, 25.74], [2.93, 8.13, 25.28], [4.73, 3.76, 24.73], [5.89, 0.15, 25.14], [1.45, 5.59, 25.13]], "largest_force_eV_per_A": 0.027}, "notes_on_the_results": {"warnings": ["Ag₃PO₄'s bare levels, and so the dipole, are those of its partly filled plane, and may be far from a real surface's. So may the line-up, where the crystals hardly bond.", "The joined cell has rearranged, moving an atom of O in Ag₃PO₄ by 1.5 Å, and another search could end elsewhere.", "Alone, the slab of Ag₃PO₄ has rearranged, moving an atom of Ag by 1.5 Å. Its bare levels are that slab's, and the work is measured against it."]}, "run_times": ["structure search with the learned potential PET-MAD and D3 (156 atoms): 640 s on 16 vCPUs (AMD EPYC).", "r²SCAN+rVV10 potentials and edges of a bulk crystal in our DFT code, 2 runs (16 to 20 atoms): 8 to 12 s each on 16 vCPUs (AMD EPYC, Intel Xeon).", "HSE06 band edges of a bulk crystal in our DFT code (20 atoms): 29 s on 60 vCPUs (AMD EPYC).", "HSE06 band edges of a bulk crystal in our DFT code (16 atoms): 15 s on 16 vCPUs (AMD EPYC).", "r²SCAN+rVV10 relaxation of a slab in our DFT code, 3 runs (60 to 156 atoms): 49 to 472 s each on 16 vCPUs (AMD EPYC, Intel Xeon).", "r²SCAN+rVV10 single point of a slab in our DFT code, 3 runs (60 to 156 atoms): 43 to 297 s each on 16 vCPUs (AMD EPYC)."]}